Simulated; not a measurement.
{"formula": "Ti2Ir3In2", "space_group": "R-3m", "property": "orbital make-up of the electronic states", "method": {"name": "r²SCAN, with Löwdin's projections of the states", "program": "our DFT code", "known_error": "In our tests on 61 crystals, our DFT code and VASP agreed within 0.05 eV on a centre and 1 point on a share nine times in ten, but another choice of orbitals often changes a share by 10 to 60% of itself, and typically moves a centre by 0.1 eV, or by 0.3 for an early metal's d and 0.7 for a metal's p."}, "notes": ["Our DFT code projects the states on free atoms' orbitals, made orthogonal by Löwdin's method, and our own script averages over energy, so counts and shares are approximate.", "A shell's centre is the mean energy of the middle 80% of its filled states, over all its element's atoms, and its marks are the means around their 10% and 90% points. Its count includes its share of the bonds, so a formally empty shell has one too.", "Energies are from the Fermi level, and states are counted down to −12 eV, or −17 for Ti 3d, In 5s and In 5p. A shell may have gaps between its marks, so its centre is a mean and needn't be a level. Weight in a distant band can pull a mark far out, and the centre too.", "Densities of states are of both spins, and are converged to about 5%, except beside narrow peaks and in dips. Those at the Fermi level are averaged over about 0.1 eV, so beside a steep edge they take in its tail.", "The rest of the states lies in shells that aren't named, such as most elements' outer s, or in no orbital, as between the atoms. Most metals' empty p shells aren't projected on, so their neighbours' counts and shares take in part of that weight.", "These states are calculated without spin–orbit coupling, which would split In 5p and Ir 5d."], "values": {"filled_shells": {"Ti 3d": {"electrons_per_atom": 2.8, "centre_eV": -2.82, "lower_mark_eV": -5.3, "upper_mark_eV": -0.6}, "Ir 5d": {"electrons_per_atom": 8.0, "centre_eV": -3.23, "lower_mark_eV": -5.1, "upper_mark_eV": -1.4}, "In 5s": {"electrons_per_atom": 1.1, "centre_eV": -6.52, "lower_mark_eV": -9.0, "upper_mark_eV": -2.3}, "In 5p": {"electrons_per_atom": 2.2, "centre_eV": -3.62, "lower_mark_eV": -7.3, "upper_mark_eV": -0.8}}, "states_at_the_fermi_level_per_eV_per_atom": 0.36, "mean_states_per_eV_per_atom_in_ranges_from_the_fermi_level": {"−1.5 to 0 eV": 0.55, "−0.3 to 0 eV": 0.35, "0 to 0.3 eV": 0.34, "0 to 1.5 eV": 0.66}, "shares_at_the_fermi_level_percent": {"Ti 3d": 36, "Ir 5d": 26, "In 5p": 17, "In 5s": 4, "the rest": 18}, "states_at_the_fermi_level_per_eV_per_atom_of_its_element": {"Ti 3d": 0.44, "Ir 5d": 0.22, "In 5s": 0.045, "In 5p": 0.21}}, "structure": {"cell": {"a": 4.392, "c": 21.775}, "sites": [["Ti", "6c", 0, 0, 0.3795], ["Ir", "3a", 0, 0, 0], ["Ir", "6c", 0, 0, 0.261], ["In", "6c", 0, 0, 0.1298]], "relaxed_in": "r²SCAN", "starting_structure": "a guess, made by putting other elements into another crystal's structure, and relaxing or resizing it with learned potentials"}, "ground_state": {"method": "r²SCAN", "program": "our DFT code", "energy_above_hull_meV_per_atom": 0, "magnetic_order": "none"}, "notes_on_the_results": {"notes": ["Within 1.5 eV of the Fermi level the density of states, per eV and atom and averaged over about 0.1 eV, is highest (1.84) at the upper end of that range. Within 1.5 eV of the Fermi level it is lowest (0.11) at +0.50 eV."]}, "run_times": {"this_property": ["Our DFT code, r²SCAN single point with density of states (7 atoms, 10×10×10 k-mesh, 18×18×18 k-mesh for the density of states): 23 s on 16 vCPUs (AMD EPYC)."]}}